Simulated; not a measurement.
{"film": "amorphous In–Ga–Zn oxide (In:Ga:Zn = 1:4:1)", "defect": "one added O", "series": "Added O atoms in amorphous In–Ga–Zn oxide (In:Ga:Zn = 1:4:1), from site to site", "method": "Plane-wave PAW DFT in our DFT code, at the one k-point (¼, ¼, ¼) and at the film's own fixed lattice. r²SCAN found the structures, with the middle of a smooth cutoff at 330 eV in the searches and then at 540 eV. HSE06, DD-PBE0 and HISS are single points at those structures, at 510 eV. DD-PBE0 has 1/ε∞ = 0.294 of exact exchange, by the film's calculated ε∞, and HISS is a double range-separated hybrid. An even number of electrons was relaxed without spin, and then tested for a lower magnetic state in r²SCAN, but in the hybrids only at a peroxide's saddles with a narrow gap. \"HSE06, relaxed\" is no single point, but has each structure converged again in HSE06. At each charge DFT relaxed starting structures about the site. Where a first round of those gave a form of the wanted sort, with an even number of electrons, a learned potential proposed more. The lowest form of that sort was taken, which needn't be the lowest in the cell. Where hops were searched, it then settled, step by step, into any lower minimum that it reaches with its charge kept, either over less than 0.2 eV or, if that minimum is no hop away, by a way no higher than its lowest hop. The film wasn't annealed about it. At −2 the added O is an oxide ion like the rest, and is taken to be the one that is left over when all O are matched to the perfect film's sites by the least movement. At 0 two O are bonded, as a peroxide. The first starts lay within about 3.5 Å of the chosen O, and were followed wherever they relaxed to. The charge −1, which has one hole within 4.2 Å of the added O, was searched from their forms. A single hole counts as trapped if two atoms have at least 0.45 of its spin in r²SCAN, by Hirshfeld's moments. r²SCAN tends to spread a hole, and to distort the film too little about it. It may find none where a hybrid would, and the hybrids' single points may bind one too weakly. That, or a missed form, would make the correlation energy U too low. So a hole was also relaxed in HSE06 directly, with the metals pushed back from one O near the defect, and the spin set there. It began from r²SCAN's lowest minimum, or from the form with no hole, and r²SCAN's starts may include its result. In \"HSE06, relaxed\", levels and comparisons between sites take the lower of the two forms, unless that hole went over 4.2 Å away. Where it's over 0.1 eV the lower, those comparisons leave out the other methods' values that involve this charge, as a film's means always do. They leave out those values in every method where HSE06's hole didn't stay at the defect, and r²SCAN's lies over 0.2 eV above one that spread or went elsewhere. A hop moves the defect by over 1.5 Å, or changes which anions are bonded to each other. It keeps its charge all the way, and in r²SCAN has a barrier back of at least 0.15 eV. Ways on which the charge leaves for a band weren't aimed at, and don't count. An oxide ion often moves by pushing on the next, so any O within 3 Å of it may make that move. But where the spare's own place moves no more than 1.5 Å, it's called a rearrangement, and isn't ranked among the ion's hops. A peroxide's paths were searched without spin, so a lower one on which its two holes part would be missed. A hop's barrier is r²SCAN's highest saddle over the start, with no zero-point energy or correction for images. Where it has several, those within 0.1 eV of that one were tested too, and some lower ones, as where its prefactor is large. So was every saddle at which a peroxide's bond is over 1.6 Å long, or shared with a third O, as the hybrids raise those. Its rate adds the waiting time over any of them that lengthens the wait by a quarter or more in some method. An untested one may still be the slowest. A rate is along that one way, and counts no time in any minimum but the start. A hop's end may fall further. A single hop may be undone, so these aren't the activation energies of diffusion. Climbing-image nudged elastic bands (NEBs) ran towards the likeliest neighbouring minima. A saddle was sought at each hump, and any that converged was relaxed down both sides, until saddles, or NEBs with no hump, joined the two ends, or a few rounds had run. The lowest hops found are given, with each sort of end in turn. Rates are from harmonic transition-state theory with quantum modes and no thermal expansion, times Skodje and Truhlar's tunnelling factor for a parabolic barrier. A prefactor is one saddle's rate divided by exp(−barrier/kT), so it includes the zero-point energy, which the barrier leaves out. Every method's rate has r²SCAN's prefactor, in which any other mode within 15 cm⁻¹ of zero counts as 15. The modes are the whole cell's, at the lower cutoff. Structures and charges are r²SCAN's. A way that was still unjoined after a few rounds of NEBs was dropped, unless those put it under every joined hop, in which case more were run. In, Ga and Zn count as bonded to O, F or N within 2.65, 2.35 and 2.5 Å, and to Cl within 0.35 more. Two anions are bonded within 2.1 Å, or 2.3 with Cl. A metal's count of O leaves out an added O₂. Its bond to O is broken or made if it passes that length by 0.15 Å on both sides.", "film's_making": "The film is modelled by 8 cubic, periodic and stoichiometric cells of 174 atoms, with no surface and no hydrogen of their own. A learned potential cooled each from a melt, at 10 K/ps from 1,900 to 700 K, at no pressure. r²SCAN relaxed the cells to zero pressure, though a cube keeps a shear stress of about 1 GPa, and aged them: it put a vacancy (neutral, and +2) or a proton at each O, or a hydride beside each metal atom, relaxed, undid that and relaxed again, and kept any form that was over 0.04 eV lower with no O–O or metal–metal bond. A wider search can still find lower ones. A sputtered or ALD film isn't made so, and its structure may differ.", "known_errors": "At 14 sites of seven such defects in two compositions, r²SCAN's search was repeated with about twice the starts and paths. Two, of F and Cl in an O's place, found lower starts and hadn't ended. Of the others' 14 lowest barriers, eight stayed within 0.05 eV, and six fell, by 3 to 23%, so a lower hop is often missed. Converged again in cells four times as large, in r²SCAN at the lower cutoff, 13 barriers moved by 0.06 eV (root mean square; 4% of their mean), and one of them by about 20%. Another, which moves 26 atoms, didn't converge there. At the same structures, 94 r²SCAN barriers, none of them O₂'s, differed in VASP by 0.05 eV (root mean square; 4% of their mean), and the oxide ion's by 9%. Against the RPA at the same structures, 131 barriers of F, Cl, N₂ and the oxide ion differed by 8% in r²SCAN, 4% in HSE06, 5% in DD-PBE0 and 14% in HISS (root mean squares, over their mean of 1.3 eV). But 31 of a peroxide were on average 5% under the RPA's in r²SCAN, and 28% over it in HSE06, 33% in DD-PBE0 and 55% in HISS. These defects' prefactors weren't tested, and nor was the harmonic approximation.", "lab_check": "We know of no measured barrier or rate that is surely this defect's, so these values are unchecked.", "cell": {"atoms": "In12 Ga48 Zn12 O102", "side_Å": 13.08, "film's_density_g/cm³": 5.53}, "site": "cell 6, site 131, an O that was chosen at random, apart from its cell's others", "charges": [{"charge": "−2", "start": {"it_is": "an oxide ion", "its_anions": [{"atom": "O", "its_metals_(and_how_many_O_each_has)": "Ga at 1.87 Å (5 O), Ga at 1.87 Å (4 O), Ga at 2.06 Å (5 O)", "Bader_charge_e": -1.34}]}, "other_charges'_lowest_forms,_with_electrons_at_the_conduction_edge": {"0": {"away_Å": 4.8, "over_this_start,_with_that_move_but_no_barrier_eV": {"r²SCAN": 2.45, "HSE06": 2.8, "DD-PBE0": 3.75, "HISS": 3.54, "HSE06, relaxed": 2.85}}, "−1": {"away_Å": 0.8}}, "search": "22 relaxations at neighbouring places, 18 NEBs and 16 saddles, some of which may be the same", "hops": [{"hop": "the spare oxide ion moves on", "the_spare's_place_moves,_whichever_O_takes_it,_by_Å": 6.69, "saddles_on_the_way": 1, "film's_change": {"furthest_move": "O by 1.51 Å", "move_over_0.5_Å": "5 O and 5 Ga", "bonds_broken": "1 In–O and 5 Ga–O", "bonds_made": "1 In–O and 7 Ga–O"}, "saddle": {"its_unstable_mode_moves_most": "Ga", "atoms_within_3.5_Å_of_the_moving_O_xyz": "O 0.00 0.00 0.00; Ga 1.30 -1.23 -0.27; Zn -1.03 -0.21 -1.69; Ga 0.92 1.32 1.61; O 0.08 -2.13 -1.57; O 0.82 2.53 0.11; O 2.29 0.13 1.38; Ga -1.76 -0.27 2.10; O -0.75 1.26 2.33; O -2.12 1.44 -1.27; Ga -0.95 2.69 -0.61; O 1.33 -2.44 1.15; O -1.63 -2.08 1.70; O -3.17 0.03 0.98; O -0.10 0.62 -3.29; O 3.03 -1.21 -0.89", "imaginary_wavenumber_cm⁻¹": 68}, "end": {"it_is": "an oxide ion", "its_anions": [{"atom": "O", "its_metals_(and_how_many_O_each_has)": "Ga at 1.87 Å (5 O), Ga at 2.07 Å (5 O), In at 2.13 Å (6 O), Ga at 2.20 Å (5 O)", "Bader_charge_e": -1.31}]}, "end_over_the_start_eV": {"r²SCAN": 0.69, "HSE06": 0.82, "DD-PBE0": 0.87, "HISS": 1.04, "HSE06, relaxed": 0.79}, "barrier_eV": {"r²SCAN": 1.15, "HSE06": 1.2, "DD-PBE0": 1.22, "HISS": 1.31, "HSE06, relaxed": 1.2}, "barrier's_range_across_methods": {"eV": 0.15, "percent_of_their_mean": 12}, "zero-point_change_eV": -0.02, "rates": {"100 °C": {"prefactor_THz": 17.0, "log10_of_the_rate_per_second": {"r²SCAN": -2.4, "HSE06": -3.0, "DD-PBE0": -3.3, "HISS": -4.4, "HSE06, relaxed": -3.0}, "range_in_decades": 2.0}, "250 °C": {"prefactor_THz": 16.0, "log10_of_the_rate_per_second": {"r²SCAN": 2.1, "HSE06": 1.7, "DD-PBE0": 1.4, "HISS": 0.6, "HSE06, relaxed": 1.6}}, "400 °C": {"prefactor_THz": 16.0, "log10_of_the_rate_per_second": {"r²SCAN": 4.6, "HSE06": 4.2, "DD-PBE0": 4.0, "HISS": 3.4, "HSE06, relaxed": 4.2}, "range_in_decades": 1.1}}}, {"hop": "the spare oxide ion moves on", "the_spare's_place_moves,_whichever_O_takes_it,_by_Å": 2.03, "saddles_on_the_way": 1, "film's_change": {"furthest_move": "O by 2.03 Å", "move_over_0.5_Å": "4 O, 1 Ga and 1 Zn", "bonds_broken": "5 Ga–O", "bonds_made": "4 Ga–O and 1 Zn–O"}, "saddle": {"its_unstable_mode_moves_most": "O", "moving_O's_metals": "Ga at 1.85 Å (5 O), Ga at 1.87 Å (5 O), Ga at 2.14 Å (5 O), Zn at 2.44 Å (5 O)", "imaginary_wavenumber_cm⁻¹": 108}, "end": {"it_is": "an oxide ion", "its_anions": [{"atom": "O", "its_metals_(and_how_many_O_each_has)": "Ga at 1.84 Å (4 O), Ga at 1.93 Å (5 O), Ga at 2.20 Å (5 O)", "Bader_charge_e": -1.34}]}, "end_over_the_start_eV": {"r²SCAN": 0.85, "HSE06": 0.85, "DD-PBE0": 0.85, "HISS": 0.87, "HSE06, relaxed": 0.86}, "barrier_eV": {"r²SCAN": 1.27, "HSE06": 1.3, "DD-PBE0": 1.32, "HISS": 1.4, "HSE06, relaxed": 1.3}, "barrier's_range_across_methods": {"eV": 0.13, "percent_of_their_mean": 10}, "zero-point_change_eV": 0.0, "rates": {"100 °C": {"prefactor_THz": 1.3, "log10_of_the_rate_per_second": {"r²SCAN": -5.0, "HSE06": -5.4, "DD-PBE0": -5.7, "HISS": -6.8, "HSE06, relaxed": -5.4}}, "250 °C": {"prefactor_THz": 1.4, "log10_of_the_rate_per_second": {"r²SCAN": -0.1, "HSE06": -0.4, "DD-PBE0": -0.5, "HISS": -1.4, "HSE06, relaxed": -0.4}, "range_in_decades": 1.3}, "400 °C": {"prefactor_THz": 1.4, "log10_of_the_rate_per_second": {"r²SCAN": 2.6, "HSE06": 2.4, "DD-PBE0": 2.3, "HISS": 1.6, "HSE06, relaxed": 2.4}, "range_in_decades": 1.0}}}], "barriers_of_the_other_hops_that_were_found,_in_r²SCAN_at_the_lower_cutoff_eV": [1.6, 2.06]}, {"charge": "0", "start": {"it_is": "a peroxide ion", "bonds": ["O–O at 1.465 Å"], "its_anions": [{"atom": "O", "its_metals_(and_how_many_O_each_has)": "In at 2.19 Å (5 O), In at 2.19 Å (5 O)", "Bader_charge_e": -0.67}, {"atom": "O", "its_metals_(and_how_many_O_each_has)": "Ga at 1.87 Å (4 O), In at 2.27 Å (6 O)", "Bader_charge_e": -0.73}]}, "other_charges'_lowest_forms,_with_electrons_at_the_conduction_edge": {"−1": {"away_Å": 4.3}, "−2": {"away_Å": 4.8, "over_this_start,_with_that_move_but_no_barrier_eV": {"r²SCAN": -2.45, "HSE06": -2.8, "DD-PBE0": -3.75, "HISS": -3.54, "HSE06, relaxed": -2.85}}}, "search": "36 relaxations at neighbouring places, 15 NEBs and 19 saddles, some of which may be the same", "hops": [{"hop": "the O–O bond passes to another pair of O", "saddles_on_the_way": 1, "film's_change": {"furthest_move": "O by 1.64 Å", "move_over_0.5_Å": "3 O and 1 Ga", "bonds_broken": "1 In–O", "bonds_made": "1 In–O and 2 Ga–O"}, "saddle": {"its_unstable_mode_moves_most": "O", "bonds": ["O–O at 1.937 Å", "O–O at 2.024 Å"], "its_anions": [{"atom": "O", "its_metals_(and_how_many_O_each_has)": "Ga at 1.87 Å (4 O), Ga at 1.96 Å (4 O), In at 2.51 Å (6 O)", "Bader_charge_e": -1.04}, {"atom": "O", "its_metals_(and_how_many_O_each_has)": "In at 2.11 Å (6 O), In at 2.19 Å (6 O)", "Bader_charge_e": -0.67}, {"atom": "O", "its_metals_(and_how_many_O_each_has)": "Ga at 1.85 Å (4 O), In at 2.25 Å (6 O), In at 2.36 Å (6 O)", "Bader_charge_e": -1.07}], "moving_O's_metals": "In at 2.11 Å (6 O), In at 2.19 Å (6 O)", "imaginary_wavenumber_cm⁻¹": 306}, "end": {"it_is": "a peroxide ion", "bonds": ["O–O at 1.508 Å"], "its_anions": [{"atom": "O", "its_metals_(and_how_many_O_each_has)": "Ga at 1.89 Å (5 O), Ga at 2.27 Å (5 O)", "Bader_charge_e": -0.71}, {"atom": "O", "its_metals_(and_how_many_O_each_has)": "In at 2.11 Å (5 O), Ga at 2.34 Å (5 O), In at 2.35 Å (6 O)", "Bader_charge_e": -0.7}]}, "end_over_the_start_eV": {"r²SCAN": 0.35, "HSE06": 0.51, "DD-PBE0": 0.57, "HISS": 0.78, "HSE06, relaxed": 0.51}, "barrier_eV": {"r²SCAN": 1.19, "HSE06": 1.68, "HISS": 2.14, "HSE06, relaxed": 1.65}, "barrier's_range_across_methods": {"percent_of_their_mean": 56}, "zero-point_change_eV": -0.07, "rates": {"100 °C": {"prefactor_THz": 75.0, "log10_of_the_rate_per_second": {"r²SCAN": -2.2, "HSE06": -8.8, "DD-PBE0": -10.6, "HISS": -15.0, "HSE06, relaxed": -8.4}, "range_in_decades": 12.8}, "250 °C": {"prefactor_THz": 53.0, "log10_of_the_rate_per_second": {"r²SCAN": 2.2, "HSE06": -2.4, "DD-PBE0": -3.7, "HISS": -6.9, "HSE06, relaxed": -2.2}, "range_in_decades": 9.1}, "400 °C": {"prefactor_THz": 45.0, "log10_of_the_rate_per_second": {"r²SCAN": 4.7, "HSE06": 1.1, "DD-PBE0": 0.1, "HISS": -2.4, "HSE06, relaxed": 1.3}, "range_in_decades": 7.1}}}], "barriers_of_the_other_hops_that_were_found,_in_r²SCAN_at_the_lower_cutoff_eV": [1.35, 1.65, 1.69, 1.78, 1.91, 2.07, 2.11], "notes": ["In r²SCAN, HSE06, DD-PBE0, HISS and relaxed HSE06, another charge's lowest form lies under the top of every hop that was found, so it may sooner change its charge in a film that has free electrons. Doing so in place may take more."]}], "note_on_the_runs": "A run of rough relaxations has up to four, with the time of all and the steps of the longest.", "run_times": ["rough r²SCAN relaxations of a search, in our DFT code, 15 runs (175 atoms): 303 to 1,925 s each on 4 vCPUs (AMD EPYC, AMD EPYC 9755, Intel Xeon).", "rough r²SCAN bands, with their saddles and descents, in our DFT code, 33 runs (175 atoms): 302 to 2,493 s each on 4 vCPUs (AMD EPYC, AMD EPYC 9755, Intel Xeon).", "r²SCAN saddle search and single point, in our DFT code, 3 runs (175 atoms): 364 to 623 s each on 8 vCPUs (AMD EPYC 9755, Intel Xeon).", "single points in HSE06, DD-PBE0, HISS, with the search for lower states, in our DFT code, 6 runs (175 atoms): 39 to 199 s each on one H100.", "HSE06 saddle search and single point, in our DFT code, 3 runs (175 atoms): 32 to 54 s each on one H100.", "r²SCAN relaxation and single point, in our DFT code, 3 runs (175 atoms): 218 to 382 s each on 8 vCPUs (AMD EPYC, AMD EPYC 9755).", "HSE06 relaxation and single point, in our DFT code, 3 runs (175 atoms): 24 to 27 s each on one H100.", "the whole cell's rough r²SCAN force constants, by finite differences, in our DFT code, 5 runs (175 atoms): 190 to 225 s each on one H100."]}